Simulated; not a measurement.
{"formula": "Ca3SmSb3", "space_group": "Cc", "property": "orbital make-up of the electronic states", "method": {"name": "r²SCAN+rVV10, with Löwdin's projections of the states", "program": "our DFT code", "known_error": "In our tests on 61 crystals, our DFT code and VASP agreed within 0.05 eV on a centre and 1 point on a share nine times in ten, but another choice of orbitals often changes a share by 10 to 60% of itself, and typically moves a centre by 0.1 eV, or by 0.3 for an early metal's d and 0.7 for a metal's p."}, "notes": ["Our DFT code projects the states on free atoms' orbitals, made orthogonal by Löwdin's method, and our own script averages over energy, so counts and shares are approximate.", "A shell's centre is the mean energy of the middle 80% of its filled states, over all its element's atoms, and its marks are the means around their 10% and 90% points. Its count includes its share of the bonds, so a formally empty shell has one too.", "Energies are from the valence-band top, and states are counted down to −17 eV. A shell may have gaps between its marks, so its centre is a mean and needn't be a level. Weight in a distant band can pull a mark far out, and the centre too.", "The shares of the highest filled and the lowest empty state are means over any states that are degenerate with them. Those within 0.3 eV can differ, since a flatter band nearby can outweigh that state.", "The rest of the states lies in shells that aren't named, such as most elements' outer s, or in no orbital, as between the atoms. Most metals' empty p shells aren't projected on, so their neighbours' counts and shares take in part of that weight.", "The empty d shell of Ca is projected on for the shares, and not for the counts.", "The d shells of Ca and Sm are wide enough to take in part of the neighbours' states, so their weight in the filled states can be too high.", "These states are calculated without spin–orbit coupling, which would split Sb 5p.", "The remaining notes are on the crystal's structure and ground state.", "Sm is calculated as trivalent, with its 4f electrons held in the core, so their moment and levels are left out. Its PAW file is pslibrary's, regenerated with an added f projector that was set by agreement with VASP.", "Sm's empty 4f level may really lie below the conduction band, and narrow the gap.", "Without spin–orbit coupling, a narrow gap in r²SCAN+rVV10 of a compound of Sb, Te, Hg or Tl can be too wide as well as too narrow.", "With spin–orbit coupling a gap in r²SCAN+rVV10 is usually too narrow, so it needn't be nearer the real one than the gap without.", "The ground state's values with spin–orbit coupling are our DFT code's without it, plus the changes that VASP finds in r²SCAN, since our DFT code can't add it with our PAW files that hold 4f electrons in the core."], "caution": "The crystal's structure or ground state is in some doubt; see the notes after the results.", "structure": {"cell": {"a": 9.426, "b": 13.261, "c": 8.18, "beta": 125.12}, "sites": [["Ca", "4a", 0, 0.0007, 0], ["Ca", "4a", 0.101, 0.2484, 0.2128], ["Ca", "4a", 0.3143, 0.1794, 0.8488], ["Sm", "4a", 0.0683, 0.4277, 0.854], ["Sb", "4a", 0.2439, 0.3784, 0.605], ["Sb", "4a", 0.3138, 0.0614, 0.4808], ["Sb", "4a", 0.4291, 0.311, 0.2253]], "relaxed_in": "r²SCAN+rVV10", "starting_structure": "a guess, made by putting other elements into another crystal's structure, and relaxing or resizing it with learned potentials"}, "values": {"filled_shells": {"Sm 5d": {"electrons_per_atom": 2.1, "centre_eV": null, "lower_mark_eV": null, "upper_mark_eV": -1.0}, "Sb 5s": {"electrons_per_atom": 1.7, "centre_eV": -8.88, "lower_mark_eV": -9.3, "upper_mark_eV": -7.8}, "Sb 5p": {"electrons_per_atom": 4.6, "centre_eV": -2.01, "lower_mark_eV": -3.4, "upper_mark_eV": -0.9}}, "shares_within_0.3_eV_of_the_valence_band_top_percent": {"Sb 5p": 79, "Ca 3d": 11, "Sm 5d": 7, "the rest": 3}, "shares_within_0.3_eV_of_the_conduction_band_bottom_percent": {"Sm 5d": 54, "Ca 3d": 30, "Sb 5p": 6, "the rest": 9}, "shares_of_the_highest_filled_state_percent": {"Sb 5p": 88, "Sm 5d": 5, "Ca 3d": 5, "the rest": 3}, "shares_of_the_lowest_empty_state_percent": {"Sm 5d": 55, "Ca 3d": 29, "Sb 5p": 3, "Sb 5s": 1, "the rest": 12}}, "ground_state": {"method": "r²SCAN+rVV10", "program": "our DFT code", "energy_above_hull_meV_per_atom": 0, "magnetic_order_without_4f_moments": "none"}, "notes_on_the_results": {"notes": ["Part of Sm 5d lies far down, among the s bands, which pull its lower mark down to −7.2 eV, and can pull its centre too, which comes out at −2.46 eV, so neither is given as a value.", "The remaining notes are on the crystal's structure and ground state.", "The ground state's band edges weren't searched for again with spin–orbit coupling, so its gap with that may be too wide."]}, "run_times": {"this_property": ["Our DFT code, r²SCAN+rVV10 single point with density of states, 2 runs (14 atoms, 5×5×5 k-mesh, 9×9×9 k-mesh for the density of states): 3.0 to 3.4 min each on 16 vCPUs (Intel Xeon).", "Of these, the runs added for the analysis of the shells (methods run: r²SCAN+rVV10) used 48 vCPU-minutes.", "Of these, the runs added for the analysis of the band edges (methods run: r²SCAN+rVV10) used 54 vCPU-minutes.", "A calculation may also rest on runs that weren't added for it."]}}